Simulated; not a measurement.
{"property": "how strain changes a point defect's energies", "host": "bixbyite In2O3", "formula": "In2O3", "defect": "Mn on a site of In", "symbol": "Mn_In", "method": "Plane-wave PAW DFT, in a supercell of 160 sites with one k-point away from Γ, Gaussian smearing of 0.01 eV and no symmetry, at 0 K and without vibrations, dispersion or spin–orbit coupling. Each charge starts from its own lowest site, structure and spin, which a search of many sites, rebonded shapes and random moves had found in r²SCAN and HSE06, without strain. HSE06 relaxed the atoms to 0.005 eV/Å without strain, and to 0.01 at each strain of the series. DD-r²SCAN and r²SCAN each moved the atoms again, without strain. Each method has its own lattice and elastic constants, and its cutoff's middle is 510 eV in HSE06, 570 eV in DD-r²SCAN and 570 eV in r²SCAN. DD-r²SCAN is a dielectric-dependent global hybrid on r²SCAN, whose 23.2% of exact exchange is the inverse of r²SCAN's optical permittivity. Each relaxed cell was searched for lower electronic states, with an open shell's net spin held. A strained one starts from the unstrained structure and magnetic order, so another form may come lower under strain. Dipoles come from the stress less the perfect supercell's, averaged over the defect's own symmetry. Charged formation energies have Kumagai and Oba's correction, with r²SCAN's static permittivity and its slope in the strain. Their dipoles take the band edge's own slope, in place of the program's estimated offset.", "known_error": "Against measurements, and as a share of their mean size, HSE06 missed the volumes of 12 dopants in Si, Ge, GaAs and diamond by 20% on average, the pressure shifts of 16 levels in Si, Ge, GaAs and InP by 19%, and the traceless dipoles of 6 defects in Si and diamond by 26%, with every clear sign right. Most of those levels' shifts are largely the band's own. No other host was checked, and so no oxide or nitride.", "definitions": "Strain and stress are positive in tension. The conventional cell's a lies along x and its b in the plane of x and y, and tensors are listed as xx, yy, zz, yz, xz and xy. The elastic dipole is minus the formation energy's slope in the strain, with the atoms' chemical potentials fixed. The relaxation volume is that energy's slope in the pressure, where 1 Å³ is 6.24 meV/GPa. It's the crystal's change of volume at a fixed number of sites. An atom's listed neighbours are only its nearest, and may leave out bonds that are over about a tenth longer. A charged defect's values depend on where its electrons go, and have the Fermi level tied to the valence band's top unless they name the conduction band. Where a strain splits either edge, dipoles and slopes take its mean, while the series takes the highest valence state and the lowest conduction one. Under biaxial strain the crystal is a film on the named plane with a free face, and under uniaxial stress a bar along the named direction with free sides, both by linear elasticity. Slopes are for the printed orientation under each equivalent plane or direction. The series takes at each sign the one that lowers the energy most, as if the defect could turn. Each charge is oriented and turned by itself, so the difference of two charges' printed slopes needn't be a level's. The values hold only for the printed form and its copies under the host's symmetry. Any form on an unlike site or along an unlike bond wasn't strained, though it can lie close in energy and have slopes of the other sign.", "notes": ["All the methods share a supercell and k-point that needn't have the host's symmetry. Where an unpaired electron has nearly equal orbitals to choose from, that can pick one or turn the dipole."], "host_crystal": {"space_group": "Ia-3", "a_b_c_Å": {"HSE06": [10.139, 10.139, 10.139], "DD-r²SCAN": [10.079, 10.079, 10.079], "r²SCAN": [10.157, 10.157, 10.157]}, "volume_per_atom_Å3": {"HSE06": 13.03, "DD-r²SCAN": 12.8, "r²SCAN": 13.1}, "bulk_modulus_GPa": {"HSE06": 171, "DD-r²SCAN": 186, "r²SCAN": 169}, "elastic_constants_in_HSE06_GPa": {"C11": 260, "C12": 127, "C44": 67}, "band_gap_eV": {"HSE06": 2.64, "DD-r²SCAN": 3.67, "r²SCAN": 1.67}, "gap_under_pressure_meV_per_GPa": {"HSE06": 37.1, "DD-r²SCAN": 35.6, "r²SCAN": 33.7}, "dipole_to_add_per_unit_charge_for_the_conduction_band_in_HSE06_eV": [6.3, 6.3, 6.3, 0.0, 0.0, 0.0]}, "states": [{"charge": 1, "net_spin_μB": 3, "structure_in_HSE06": {"point_group_within_0.04_Å": "-3", "in_words": "One Mn has 6 O at 1.95 Å, and lies on a site of In, which in the perfect crystal has 6 neighbours at a mean 2.18 Å. The largest moments, in μB, are 3.01 on Mn.", "nearest_atoms_Å": ["Mn 0.00 0.00 0.00", "O -1.25 -1.27 -0.80", "O 0.80 -1.25 1.27", "O -0.80 1.25 -1.27", "O -1.27 0.80 1.25", "O 1.25 1.27 0.80", "O 1.27 -0.80 -1.25"]}, "Bader_charges_and_volumes_in_HSE06": "Mn +2.06 e and 7.1 Å³; the perfect host's In +1.97 e and 12.1 Å³; the perfect host's O -1.32 e and 13.6 Å³", "elastic_dipole_eV": {"HSE06": [-11.4, -11.4, -11.4, -1.2, -1.2, 1.2], "DD-r²SCAN": [-12.1, -12.1, -12.1, -1.2, -1.2, 1.2], "r²SCAN": [-11.1, -11.1, -11.1, -1.1, -1.1, 1.1]}, "relaxation_volume_Å3": {"HSE06": -10.7, "DD-r²SCAN": -10.4, "r²SCAN": -10.5}, "relaxation_volume_with_the_Fermi_level_at_the_conduction_band_Å3": {"HSE06": -4.7, "DD-r²SCAN": -4.7, "r²SCAN": -5.1}, "slopes_of_the_formation_energy": {"meV_per_%_of_biaxial_strain": {"(0 0 1), (0 1 0), (1 0 0)": {"HSE06": 117, "DD-r²SCAN": 120, "r²SCAN": 111}}, "meV_per_%_of_strain_under_uniaxial_stress": {"[1 1 0], [1 0 -1], [0 1 -1]": {"HSE06": 23, "DD-r²SCAN": 25, "r²SCAN": 24}, "[1 -1 0], [1 0 1], [0 1 1]": {"HSE06": 56, "DD-r²SCAN": 57, "r²SCAN": 52}}}}, {"charge": 0, "net_spin_μB": 4, "structure_in_HSE06": {"point_group_within_0.04_Å": "2", "in_words": "One Mn has 4 O at 1.93 to 2.07 Å and 2 O at 2.29 Å, and lies on a site of In, which in the perfect crystal has 6 neighbours at a mean 2.19 Å. The largest moments, in μB, are 3.78 on Mn.", "nearest_atoms_Å": ["Mn 0.00 0.00 0.00", "O -1.02 0.89 1.37", "O 1.02 -0.88 1.37", "O 1.08 -1.27 -1.23", "O -1.08 1.27 -1.23", "O -1.61 -1.38 -0.86", "O 1.61 1.38 -0.86"]}, "Bader_charges_and_volumes_in_HSE06": "Mn +1.86 e and 8.9 Å³", "elastic_dipole_eV": {"HSE06": [-6.8, -5.9, -6.0, 0.0, 0.0, 3.7], "DD-r²SCAN": [-7.1, -6.2, -6.4, 0.0, 0.0, 3.7], "r²SCAN": [-6.8, -6.0, -6.2, 0.0, 0.0, 3.4]}, "relaxation_volume_Å3": {"HSE06": -5.8, "DD-r²SCAN": -5.7, "r²SCAN": -6.0}, "slopes_of_the_formation_energy": {"meV_per_%_of_biaxial_strain": {"(0 0 1)": {"HSE06": 68, "DD-r²SCAN": 69, "r²SCAN": 67}, "(0 1 0)": {"HSE06": 71, "DD-r²SCAN": 73, "r²SCAN": 70}, "(1 0 0)": {"HSE06": 52, "DD-r²SCAN": 54, "r²SCAN": 53}}, "meV_per_%_of_strain_under_uniaxial_stress": {"[1 1 0]": {"HSE06": -26, "DD-r²SCAN": -25, "r²SCAN": -23}, "[1 -1 0]": {"HSE06": 72, "DD-r²SCAN": 72, "r²SCAN": 68}, "[1 0 -1], [1 0 1]": {"HSE06": 24, "DD-r²SCAN": 25, "r²SCAN": 24}, "[0 1 -1], [0 1 1]": {"HSE06": 18, "DD-r²SCAN": 19, "r²SCAN": 18}}}}], "levels": [{"transition": "(+1/0)", "notes": ["These charges' lowest forms are different centres, on unlike sites. So this level and its shifts hold only if the defect can move from one to the other.", "In r²SCAN it lies outside the gap."], "above_the_valence_band_eV": {"HSE06": 1.87, "DD-r²SCAN": 2.25, "r²SCAN": 1.74}, "growth_of_its_distance_from_the_valence_band_meV_per_GPa": {"HSE06": 30, "DD-r²SCAN": 30, "r²SCAN": 28}, "growth_of_its_distance_from_the_conduction_band_meV_per_GPa": {"HSE06": 7, "DD-r²SCAN": 6, "r²SCAN": 6}}], "agreement_of_the_methods": "Each of the defect's volumes and slopes has 3 methods. Of the 15 that aren't close to zero, they agree on every sign, and their range is a median 6% of the largest size. They agree on the order of the charges' volumes.", "series_in_HSE06": {"hydrostatic_pressure": {"volume_change_%": [-1.5, 0.0, 1.5], "pressure_GPa": [2.66, 0.0, -2.47], "band_gap_eV": [2.734, 2.637, 2.543], "charge_+1": {"change_in_formation_energy_meV": [-175, 0, 165], "the_same_at_the_conduction_band_meV": [-78, 0, 71], "mean_distance_from_Mn_to_its_6_nearest_O_Å": [1.942, 1.951, 1.96]}, "charge_0": {"change_in_formation_energy_meV": [-97, 0, 90], "mean_distance_from_Mn_to_its_4_nearest_O_Å": [1.992, 1.998, 2.004]}, "(+1/0)_between_different_centres_above_the_valence_band_eV": [1.943, 1.865, 1.79]}, "biaxial_strain_on_(0 0 1)_unless_another_is_named": {"strain_%": [-2.0, -1.0, 0.0, 1.0, 2.0], "stress_GPa": [-5.54, -2.7, 0.0, 2.56, 4.99], "volume_change_per_unit_strain": 1.02, "band_gap_eV": [2.72, 2.685, 2.637, 2.558, 2.467], "rise_of_the_valence_top_beyond_its_mean_slope_meV": [38, 15, 0, 13, 33], "charge_+1": {"change_in_formation_energy_meV": [-203, -103, 0, 126, 255], "the_same_at_the_conduction_band_meV": [-121, -56, 0, 47, 85], "mean_distance_from_Mn_to_its_6_nearest_O_Å": [1.939, 1.945, 1.951, 1.957, 1.964]}, "charge_0": {"plane": ["(0 1 0)", "(0 1 0)", null, "(1 0 0)", "(1 0 0)"], "change_in_formation_energy_meV": [-151, -73, 0, 48, 88], "mean_distance_from_Mn_to_its_4_nearest_O_Å": [1.988, 1.993, 1.998, 2.0, 2.0]}, "(+1/0)_between_different_centres_above_the_valence_band_eV": [1.918, 1.895, 1.865, 1.787, 1.699]}, "uniaxial_stress_along_[1 1 0]_unless_another_is_named": {"strain_%": [-1.0, 0.0, 1.0], "stress_GPa": [-1.81, 0.0, 1.74], "volume_change_per_unit_strain": 0.35, "band_gap_eV": [2.654, 2.637, 2.612], "rise_of_the_valence_top_beyond_its_mean_slope_meV": [5, 0, 3], "charge_+1": {"direction": ["[1 -1 0]", null, "[1 1 0]"], "change_in_formation_energy_meV": [-51, 0, 24], "the_same_at_the_conduction_band_meV": [-34, 0, -1], "mean_distance_from_Mn_to_its_6_nearest_O_Å": [1.949, 1.951, 1.953]}, "charge_0": {"direction": ["[1 -1 0]", null, "[1 1 0]"], "change_in_formation_energy_meV": [-72, 0, -27], "mean_distance_from_Mn_to_its_4_nearest_O_Å": [1.99, 1.998, 1.993]}, "(+1/0)_between_different_centres_above_the_valence_band_eV": [1.844, 1.865, 1.814]}}, "run_times": ["HSE06 relaxation and search for lower states of the perfect supercell, in the DFT code (160 atoms): 33 s on one H200.", "HSE06 relaxation and search for lower states, in the DFT code, 2 runs (160 atoms): 33 to 36 s each on one H200.", "HSE06 relaxations and searches for lower states under strain of the perfect supercell, in the DFT code (160 atoms): 53 s on one H100.", "HSE06 relaxations and searches for lower states under strain of the perfect supercell, in the DFT code, 5 runs (160 atoms): 62 to 116 s each on one H200.", "HSE06 relaxations and searches for lower states under strain, in the DFT code, 2 runs (160 atoms): 199 to 203 s each on one H200.", "DD-r²SCAN relaxation and search for lower states of the perfect supercell, in the DFT code (160 atoms): 50 s on one H100.", "DD-r²SCAN relaxation and search for lower states, in the DFT code, 2 runs (160 atoms): 42 to 47 s each on one H200.", "r²SCAN relaxation and search for lower states of the perfect supercell, in the DFT code (160 atoms): 91 s on 16 vCPUs (AMD EPYC).", "r²SCAN relaxation and search for lower states, in the DFT code, 2 runs (160 atoms): 126 to 137 s each on 16 vCPUs (AMD EPYC)."]}